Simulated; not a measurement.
{"formula": "Ca5Ge2Te2", "space_group": "Cmce", "property": "band gap", "method": {"name": "HSE06, without phonons or spin–orbit coupling, but for the values that name the coupling", "program": "dft", "known_error": "In our tests on 150 semiconductors to which it gave 1 to 4 eV, HSE06 missed the measured gap by 0.3 eV on average, and was up to about 1 eV too narrow in ionic ones."}, "notes": ["HSE06's band edges were sought on its k-mesh, at points where the ground state's bands lie at or near their edges, and where its own levels pointed to a narrower gap. So a place that symmetry doesn't fix is usually taken from those bands, and is only rough.", "The change that spin–orbit coupling makes to the gap is from HSE06 made self-consistent with it.", "Coordinates of k are in the reciprocal axes of the conventional cell."], "structure": {"cell": {"a": 15.797, "b": 7.944, "c": 7.959}, "sites": [["Ca", "4a", 0, 0, 0], ["Ca", "16g", 0.1287, 0.1691, 0.3319], ["Ge", "8f", 0, 0.1194, 0.6189], ["Te", "8d", 0.2056, 0, 0]], "relaxed_in": "r²SCAN+rVV10", "starting_structure": "a guess, made by putting other elements into another crystal's structure, and relaxing or resizing it with learned potentials"}, "values": {"band_gap_eV": 1.51, "gap_type": "indirect", "valence_top_at": "zone-boundary point k = (1, 0, 0)", "conduction_bottom_at": "zone-boundary point k = (0, 0, 0.5)", "least_direct_gap_eV": 1.62, "least_direct_gap_at": "near k = (0, 0.24, 0.29)", "band_gap_with_spin_orbit_eV": 1.51, "least_direct_gap_with_spin_orbit_eV": 1.6}, "ground_state": {"method": "r²SCAN+rVV10", "program": "dft", "energy_above_hull_meV_per_atom": 0, "band_gap_eV": 1.26, "band_gap_with_spin_orbit_eV": 1.25, "magnetic_order": "none"}, "run_times": {"this_property": ["HSE06 single point with band energies (18 atoms, 36 k-points, bands at 8 k-points): 53 s on 32 vCPUs (Intel Xeon).", "HSE06 single point with band energies (18 atoms, 3×3×3 k-mesh, bands at 4 k-points): 58 s on 16 vCPUs (Intel Xeon).", "HSE06+SOC single point with band energies (18 atoms, 3×3×3 k-mesh, bands at 4 k-points): 5.1 min on 32 vCPUs (Intel Xeon).", "Together these used 3.4 vCPU-hours."]}}